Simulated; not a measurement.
{"material": "Pm-3m ZrRh₃(100) on P-43n Ag₃PO₄(100)", "family": "metals on semiconductors and insulators", "design": {"substrate": "Ag3PO4", "film": "ZrRh3", "fit": 1}, "method": "One abrupt interface between two stoichiometric slabs in vacuum, at 0 K, with the film strained to the substrate. Indices are on the axes of each space group's standard setting. Each crystal was relaxed beforehand in r²SCAN+rVV10 in VASP. The learned potential PET-MAD ranked its faces and endings, and with D3 chose the arrangement, and but for magnetic metals and some other magnets set the film's thinning and inner displacements and each slab's far face, which DFT holds as they are. r²SCAN+rVV10 in our DFT code (PAW, 480 eV, dipole correction) relaxed up to 6 Å on each side of the interface, and the same atoms of each slab alone, for up to three pairs of endings. The values are those of the pair with the highest work of separation less the cost of its two cuts, which is the potential's less what the bare slabs gain in DFT. Band edges are those of the unstrained bulk crystals in HSE06, plus any spin–orbit shift from r²SCAN in VASP, lined up by the atoms' potentials in each slab's middle, and followed to the interface along any field there.", "check_against_measurements": {"summary": "The barriers were compared with published measurements on 249 pairs, whatever face was measured and with a pair's two barriers related by its measured gap, and were 0.45 eV off for electrons and 0.53 for holes (root mean square), with the largest misses on wide gaps. Their differences between two substrates under one metal beat predicting none, though for electrons only narrowly without the gaps of over 5 eV, but those between two metals on one substrate didn't: they were 0.44 eV off against 0.38, though 70% of those measured at 0.2 eV or more had the right sign. The works were compared with those of 62 pairs, mostly from liquid drops on ceramics or glass and then raised by 28% (the median by which the solid metals' calculated surface energies exceed their liquids' measured surface tensions), and were 0.76 J/m² too high on average, most of all on nitrides, SiC and diamond, and their differences were worse than predicting none (1.04 against 0.54 J/m²). The dipole is unchecked. Where two metals' barriers were calculated to differ by 0.65 eV or more, the measured difference was typically a third of that, so a ranking of metals is the calculation's, and may not hold in real contacts. The 25 electron barriers that were calculated at 0.6 eV or less, with 1.5 eV or more for holes, were 0.5 eV too low on average. About a fifth of the library was added after this comparison: most of its magnets, ordered alloys and semimetals, every crystal of over 24 atoms, and those with Pr, Nd or a noble gas. Eleven electron barriers with those metals, seven of them Cr's, were then 0.77 eV off, or 0.43 without Cr on BN, which was 2.2 eV too low. Three more were stopped unfinished.", "properties": {"electron barrier": {"bar": "missed, with an error in a change of substrate of 0.63 eV, against a bar of 0.40 and 1.31 for predicting no change", "least_change_taken_as_resolved": "0.65 eV"}, "hole barrier": {"bar": "missed, with an error in a change of substrate of 0.80 eV, against a bar of 0.40 and 1.71 for predicting no change", "least_change_taken_as_resolved": "0.8 eV"}}, "failed": {"a barrier's change between two metals on one substrate": "an error of 0.44 eV, against a bar of 0.40 and 0.38 for predicting no change", "work of separation": "an error in a change of 1.04 J/m², against a bar of 0.45 and 0.54 for predicting no change"}}, "known_limit": "Against measurements of liquid metals on crystals with a gap, this method's works of separation did worse than predicting no change. They are those of ideal, clean faces, and can be many times the measured ones, above all on diamond, SiC and nitrides.", "warnings": ["Nothing tests how far the two crystals would react in time, or whether this interface could be grown. Other faces, endings or oxygen contents can give very different values."], "caution": "Some of these results are doubtful; see the notes after them.", "substrate": {"formula": "Ag3PO4", "space_group": "P-43n", "lattice_lengths_A": [5.982, 5.982, 5.982], "face": "(100)", "cells_in_the_ending": 2, "outer_planes_before_relaxing": "Ag, O₄ at 0.6 Å, Ag₄P₂ at 1.5 Å, O₄ at 2.4 Å", "on_the_relaxed_bare_face": "each element's outermost atom lies at a depth of 0.0 Å for Ag, 0.1 Å for O and 1.0 Å for P", "hse06_gap_eV": 1.77, "r2scan_rvv10_gap_without_spin_orbit_coupling_eV": 0.56, "spin_orbit_coupling_included": true, "bare_ionisation_energy_eV": 6.78, "bare_electron_affinity_eV": 5.01}, "film": {"formula": "ZrRh3", "space_group": "Pm-3m", "lattice_lengths_A": [3.922, 3.922, 3.922], "face": "(100)", "cells_in_the_ending": 1, "outer_planes_before_relaxing": "ZrRh, Rh₂ at 2.0 Å", "on_the_relaxed_bare_face": "each element's outermost atom lies at a depth of 0.0 Å for Rh and 0.1 Å for Zr", "note": "The lattice lengths are the unstrained crystal's, and the bare levels the strained film's.", "bare_work_function_eV": 4.65}, "fit": "5 cells of ZrRh₃(100) on 2 of Ag₃PO₄(100), with [02-1] along [011], in 71.6 Å² and 188 atoms; the film is strained by −3.5% and −3.5% in the plane and +3.6% along its normal", "values": {"electron_barrier_eV": 0.19, "hole_barrier_eV": 1.58, "work_of_separation_J_per_m2": 2.79, "shortest_distance_across_A": 2.08, "interface_dipole_eV": -0.55}, "standard_errors": {"electron_barrier_eV": 0.2, "hole_barrier_eV": 0.2, "interface_dipole_eV": 0.2}, "definitions": {"electron_barrier_eV": "The substrate's conduction edge less the Fermi level.", "hole_barrier_eV": "The Fermi level less the substrate's valence edge.", "work_of_separation_J_per_m2": "The energy to part the interface into two relaxed slabs, with the film still strained.", "shortest_distance_across_A": "The shortest distance between an atom of the substrate and one of the film.", "interface_dipole_eV": "How far joining raises the film's levels against the substrate's, from where a common vacuum level puts them.", "standard_errors": "Rough allowances for tied endings, a field in a slab, charge in r²SCAN's bands or a semimetal's gap on the k-mesh. They aren't statistical, and leave out the method's own error."}, "search": ["the learned potential PET-MAD, with D3's dispersion, relaxed 32 placings of 2 pairs of endings, and has a work of separation of 2.90 J/m² for this one", "Ag₃PO₄(100) is made neutral by a partly filled outer plane, and ends, before relaxing and in 2 cells of its face, in Ag, O₄ at 0.6 Å, Ag₄P₂ at 1.5 Å, O₄ at 2.4 Å", "ZrRh₃ ends, before relaxing and in one cell of its face, in ZrRh, Rh₂ at 2.0 Å"], "other_endings": ["in the same DFT with ZrRh₃ ending in Rh₂, ZrRh at 2.0 Å, which ranks 0.75 J/m² behind: electron barrier 0.17 eV, hole barrier 1.60 eV, dipole −0.33 eV and work of separation 2.03 J/m², with a bare work function of 4.84 eV for ZrRh₃ and Rh–O nearest across (its joined cell's furthest atom, of Ag, moved 1.49 Å; less sure, for charge in r²SCAN's own bands and a rearranged joined cell)"], "bonding": "shortest distance across 2.08 Å (Zr–O, the film's atom first); contacts within 1.17 times their covalent radii and 0.7 Å of both atoms' shortest: Zr–O 5.6 per nm² at 2.08–2.14 Å, Rh–O 2.8 per nm² at 2.27 Å, Rh–Ag 8.4 per nm² at 2.71–2.81 Å, Zr–Ag 8.4 per nm² at 2.89–3.08 Å", "structure": {"cell_A": [[5.982, 5.982, 0.0], [-5.982, 5.982, 0.0], [0.0, 0.0, 48.0]], "symbols": "Ag O O O O Ag Ag P Ag Ag P O O O O Ag Ag O O O O Ag Ag P Ag Ag P O O O O Ag Ag O O O O Ag Ag P Ag Ag P O O O O Ag Ag O O O O Ag Ag P Ag Ag P O O O O Ag Ag O O O O Ag Ag P Ag Ag P O O O O Ag Ag O O O O Ag Ag P Ag Ag P O O O O Ag Ag O O O O Ag Ag P Ag Ag P O O O O Ag Ag O O O O Ag Ag P Ag Ag P O O O O Ag Rh Rh Zr Rh Rh Rh Zr Rh Rh Rh Zr Rh Rh Rh Zr Rh Rh Rh Zr Rh Rh Rh Zr Rh Rh Rh Zr Rh Rh Rh Zr Rh Rh Rh Zr Rh Rh Rh Zr Rh Rh Rh Zr Rh Rh Rh Zr Rh Rh Rh Zr Rh Rh Rh Zr Rh Rh Rh Zr Rh", "substrate_atoms": 128, "positions_from_the_learned_potential_A": [[2.97, 5.97, 6.52], [2.2, 4.0, 6.62], [-1.96, 8.13, 6.67], [1.96, 9.79, 6.68], [3.77, 7.93, 6.62], [-0.01, 10.33, 7.61], [0.01, 7.54, 7.6], [-2.92, 8.98, 7.47], [0.11, 4.35, 7.57], [-0.11, 1.56, 7.57], [2.92, 8.94, 7.48], [-2.1, 9.85, 8.5], [2.02, 2.11, 8.25], [-2.01, 3.83, 8.25], [2.1, 8.08, 8.52], [2.99, 5.97, 9.33], [-2.99, 5.97, 8.95], [0.89, 5.08, 9.71], [-0.94, 6.82, 9.71], [-5.04, 5.12, 9.72], [5.09, 6.86, 9.71], [-1.57, 8.96, 10.59], [1.49, 2.96, 10.5], [-5.95, 5.99, 10.61], [-1.59, 3.01, 10.5], [1.47, 8.96, 10.6], [-0.04, 5.95, 10.6], [-0.85, 11.07, 11.5], [0.9, 0.95, 11.49], [-0.91, 5.02, 11.49], [0.84, 6.85, 11.5], [2.99, 5.98, 12.1], [-2.99, 5.98, 12.1], [2.1, 3.88, 12.7], [-2.1, 8.08, 12.7], [-3.88, 3.88, 12.7], [-2.1, 2.1, 12.7], [-0.0, 10.47, 13.6], [0.0, 7.48, 13.6], [2.99, 2.99, 13.6], [-0.0, 4.49, 13.6], [0.0, 1.5, 13.6], [-2.99, 2.99, 13.6], [3.88, 3.88, 14.49], [-3.88, 8.08, 14.49], [-2.1, 3.88, 14.49], [2.1, 8.08, 14.49], [2.99, 5.98, 15.09], [-2.99, 5.98, 15.09], [0.89, 5.09, 15.7], [-0.89, 6.88, 15.7], [-5.09, 5.09, 15.7], [-0.89, 0.89, 15.7], [-1.5, 8.97, 16.59], [1.5, 2.99, 16.59], [0.0, 0.0, 16.59], [-1.5, 2.99, 16.59], [1.5, 8.97, 16.59], [0.0, 5.98, 16.59], [5.09, 5.09, 17.48], [0.89, 0.89, 17.48], [-0.89, 5.09, 17.48], [0.89, 6.88, 17.48], [2.99, 5.98, 18.08], [-2.99, 5.98, 18.08], [2.1, 3.88, 18.69], [-2.1, 8.08, 18.69], [-3.88, 3.88, 18.69], [-2.1, 2.1, 18.69], [-0.0, 10.47, 19.58], [0.0, 7.48, 19.58], [2.99, 2.99, 19.58], [-0.0, 4.49, 19.58], [0.0, 1.5, 19.58], [-2.99, 2.99, 19.58], [3.88, 3.88, 20.47], [-3.88, 8.08, 20.47], [-2.1, 3.88, 20.47], [2.1, 8.08, 20.47], [2.99, 5.98, 21.08], [-2.99, 5.98, 21.08], [0.89, 5.09, 21.68], [-0.89, 6.88, 21.68], [-5.09, 5.09, 21.68], [-0.89, 0.89, 21.68], [-1.5, 8.97, 22.57], [1.5, 2.99, 22.57], [0.0, 0.0, 22.57], [-1.5, 2.99, 22.57], [1.5, 8.97, 22.57], [0.0, 5.98, 22.57], [5.09, 5.09, 23.46], [0.89, 0.89, 23.46], [-0.89, 5.09, 23.46], [0.89, 6.88, 23.46], [2.99, 5.98, 24.07], [-2.99, 5.98, 24.07], [2.17, 3.78, 24.72], [-1.91, 8.1, 24.77], [1.94, 9.84, 24.75], [-2.13, 2.19, 24.74], [-0.03, 10.69, 25.7], [0.04, 7.71, 25.75], [-2.87, 8.95, 25.65], [-0.01, 4.63, 25.53], [0.07, 1.76, 25.55], [2.9, 9.0, 25.64], [-2.06, 9.89, 26.57], [-3.71, 7.98, 26.53], [-2.27, 3.97, 26.56], [2.07, 8.04, 26.55], [2.96, 5.96, 26.88], [-2.97, 5.98, 26.72], [1.1, 4.25, 27.6], [-0.6, 6.1, 27.72], [-5.38, 5.82, 27.74], [-1.18, 1.64, 27.61], [-0.85, 7.84, 29.18], [2.74, 3.17, 28.95], [-0.41, 0.7, 28.52], [3.2, 8.74, 28.96], [0.78, 10.0, 29.17], [0.36, 5.2, 28.51], [4.59, 5.74, 29.26], [0.36, 1.53, 29.62], [-0.42, 4.38, 29.61], [1.38, 6.1, 29.28], [-3.05, 5.95, 29.4], [2.96, 5.95, 41.48], [0.56, 4.75, 41.48], [1.16, 6.55, 39.54], [2.36, 4.15, 39.55], [2.95, 5.95, 37.52], [0.56, 4.75, 37.52], [1.16, 6.54, 35.52], [2.35, 4.16, 35.5], [2.95, 5.95, 33.47], [0.55, 4.77, 33.44], [1.23, 6.59, 31.31], [2.34, 4.13, 31.57], [0.56, 10.73, 41.48], [-1.83, 9.54, 41.48], [4.75, 5.35, 39.54], [-0.04, 8.94, 39.55], [0.56, 10.73, 37.52], [-1.83, 9.54, 37.52], [4.75, 5.36, 35.52], [-0.04, 8.94, 35.5], [0.55, 10.74, 33.48], [-1.83, 9.55, 33.51], [4.69, 5.31, 31.31], [-0.04, 8.94, 31.53], [1.76, 2.36, 41.48], [-0.63, 1.16, 41.48], [-0.04, 2.96, 39.54], [-4.82, 6.55, 39.55], [1.76, 2.36, 37.52], [-0.64, 1.16, 37.52], [-0.04, 2.96, 35.52], [-4.82, 6.55, 35.5], [1.71, 2.36, 33.48], [-0.63, 1.15, 33.45], [-0.04, 2.96, 31.18], [-4.81, 6.48, 31.47], [-0.63, 7.14, 41.48], [-3.03, 5.95, 41.48], [-2.43, 7.74, 39.54], [-1.23, 5.35, 39.55], [-0.64, 7.14, 37.52], [-3.03, 5.95, 37.52], [-2.43, 7.74, 35.5], [-1.23, 5.35, 35.5], [-0.63, 7.13, 33.48], [-3.03, 5.95, 33.46], [-2.44, 7.81, 31.58], [-1.25, 5.42, 31.46], [-1.83, 3.55, 41.48], [1.76, 8.34, 41.48], [-3.63, 4.15, 39.54], [3.55, 7.74, 39.55], [-1.83, 3.55, 37.52], [1.76, 8.34, 37.52], [-3.62, 4.15, 35.5], [3.56, 7.74, 35.5], [-1.78, 3.56, 33.48], [1.75, 8.32, 33.51], [-3.62, 4.08, 31.58], [3.57, 7.76, 31.57]], "relaxed_positions_A": [[2.97, 5.97, 6.52], [2.2, 4.0, 6.62], [-1.96, 8.13, 6.67], [1.96, 9.79, 6.68], [3.77, 7.93, 6.62], [-0.01, 10.33, 7.61], [0.01, 7.54, 7.6], [-2.92, 8.98, 7.47], [0.11, 4.35, 7.57], [-0.11, 1.56, 7.57], [2.92, 8.94, 7.48], [-2.1, 9.85, 8.5], [2.02, 2.11, 8.25], [-2.01, 3.83, 8.25], [2.1, 8.08, 8.52], [2.99, 5.97, 9.33], [-2.99, 5.97, 8.95], [0.89, 5.08, 9.71], [-0.94, 6.82, 9.71], [-5.04, 5.12, 9.72], [5.09, 6.86, 9.71], [-1.57, 8.96, 10.59], [1.49, 2.96, 10.5], [-5.95, 5.99, 10.61], [-1.59, 3.01, 10.5], [1.47, 8.96, 10.6], [-0.04, 5.95, 10.6], [-0.85, 11.07, 11.5], [0.9, 0.95, 11.49], [-0.91, 5.02, 11.49], [0.84, 6.85, 11.5], [2.99, 5.98, 12.1], [-2.99, 5.98, 12.1], [2.1, 3.88, 12.7], [-2.1, 8.08, 12.7], [-3.88, 3.88, 12.7], [-2.1, 2.1, 12.7], [0.0, 10.47, 13.6], [0.0, 7.48, 13.6], [2.99, 2.99, 13.6], [0.0, 4.49, 13.6], [0.0, 1.5, 13.6], [-2.99, 2.99, 13.6], [3.88, 3.88, 14.49], [-3.88, 8.08, 14.49], [-2.1, 3.88, 14.49], [2.1, 8.08, 14.49], [2.99, 5.98, 15.09], [-2.99, 5.98, 15.09], [0.89, 5.09, 15.7], [-0.89, 6.88, 15.7], [-5.09, 5.09, 15.7], [-0.89, 0.89, 15.7], [-1.5, 8.97, 16.59], [1.5, 2.99, 16.59], [0.0, 0.0, 16.59], [-1.5, 2.99, 16.59], [1.5, 8.97, 16.59], [0.0, 5.98, 16.59], [5.09, 5.09, 17.48], [0.89, 0.89, 17.48], [-0.89, 5.09, 17.48], [0.89, 6.88, 17.48], [2.99, 5.98, 18.08], [-2.99, 5.98, 18.08], [2.1, 3.88, 18.69], [-2.1, 8.08, 18.69], [-3.88, 3.88, 18.69], [-2.1, 2.1, 18.69], [0.0, 10.47, 19.58], [0.0, 7.48, 19.58], [2.99, 2.99, 19.58], [0.0, 4.49, 19.58], [0.0, 1.5, 19.58], [-2.99, 2.99, 19.58], [3.88, 3.88, 20.47], [-3.88, 8.08, 20.47], [-2.1, 3.88, 20.47], [2.1, 8.08, 20.47], [2.99, 5.98, 21.08], [-2.99, 5.98, 21.08], [0.89, 5.09, 21.68], [-0.89, 6.88, 21.68], [-5.09, 5.09, 21.68], [-0.89, 0.89, 21.68], [-1.5, 8.97, 22.57], [1.5, 2.99, 22.57], [0.0, 0.0, 22.57], [-1.5, 2.99, 22.57], [1.5, 8.97, 22.57], [0.0, 5.98, 22.57], [5.09, 5.09, 23.46], [0.89, 0.89, 23.46], [-0.89, 5.09, 23.46], [0.89, 6.88, 23.46], [2.99, 5.98, 24.07], [-2.99, 5.98, 24.07], [2.16, 3.78, 24.7], [-1.92, 8.1, 24.75], [1.93, 9.85, 24.74], [-2.14, 2.21, 24.72], [-0.02, 10.63, 25.7], [0.02, 7.61, 25.73], [-2.88, 8.95, 25.63], [-0.05, 4.57, 25.53], [0.06, 1.68, 25.53], [2.88, 8.99, 25.63], [-2.07, 9.89, 26.55], [-3.72, 7.99, 26.52], [-2.29, 3.95, 26.57], [2.05, 8.03, 26.53], [2.97, 5.96, 26.9], [-2.98, 5.98, 26.73], [1.11, 4.29, 27.56], [-0.61, 6.12, 27.72], [-5.38, 5.79, 27.73], [-1.16, 1.62, 27.57], [-0.9, 7.89, 29.16], [2.64, 3.11, 28.95], [-0.4, 0.7, 28.49], [3.31, 8.83, 28.95], [0.83, 9.96, 29.14], [0.36, 5.22, 28.49], [4.59, 5.77, 29.28], [0.37, 1.54, 29.58], [-0.42, 4.38, 29.57], [1.36, 6.1, 29.29], [-3.04, 5.95, 29.4], [2.96, 5.95, 41.49], [0.56, 4.75, 41.49], [1.16, 6.55, 39.55], [2.36, 4.16, 39.55], [2.95, 5.95, 37.53], [0.56, 4.75, 37.53], [1.16, 6.54, 35.5], [2.35, 4.16, 35.51], [2.95, 5.95, 33.47], [0.56, 4.78, 33.42], [1.22, 6.62, 31.3], [2.33, 4.13, 31.54], [0.56, 10.74, 41.49], [-1.83, 9.54, 41.49], [4.75, 5.35, 39.55], [-0.04, 8.94, 39.55], [0.56, 10.74, 37.53], [-1.83, 9.54, 37.53], [4.75, 5.36, 35.5], [-0.04, 8.94, 35.52], [0.54, 10.75, 33.48], [-1.83, 9.56, 33.52], [4.69, 5.28, 31.3], [-0.04, 8.94, 31.5], [1.76, 2.36, 41.49], [-0.63, 1.17, 41.49], [-0.04, 2.96, 39.55], [-4.82, 6.55, 39.55], [1.76, 2.36, 37.53], [-0.64, 1.17, 37.53], [-0.04, 2.96, 35.5], [-4.82, 6.55, 35.52], [1.69, 2.36, 33.48], [-0.64, 1.14, 33.42], [-0.04, 2.96, 31.13], [-4.81, 6.5, 31.44], [-0.63, 7.15, 41.49], [-3.03, 5.95, 41.49], [-2.43, 7.75, 39.55], [-1.23, 5.35, 39.55], [-0.64, 7.15, 37.53], [-3.03, 5.95, 37.53], [-2.43, 7.74, 35.47], [-1.23, 5.35, 35.51], [-0.61, 7.13, 33.48], [-3.03, 5.95, 33.47], [-2.44, 7.82, 31.6], [-1.25, 5.41, 31.42], [-1.83, 3.56, 41.49], [1.76, 8.34, 41.49], [-3.63, 4.16, 39.55], [3.55, 7.75, 39.55], [-1.83, 3.56, 37.53], [1.76, 8.34, 37.53], [-3.62, 4.16, 35.47], [3.56, 7.74, 35.51], [-1.76, 3.56, 33.47], [1.76, 8.33, 33.52], [-3.62, 4.08, 31.6], [3.58, 7.77, 31.54]], "largest_force_eV_per_A": 0.027}, "notes_on_the_results": {"warnings": ["Ag₃PO₄'s bare levels, and so the dipole, are those of its partly filled plane, and may be far from a real surface's. So may the line-up, where the crystals hardly bond.", "The Fermi level has reached r²SCAN's own conduction band, whose carriers hold it back, so the barriers are less sure. The edges are read just behind the relaxed atoms.", "The joined cell has rearranged, moving an atom of Ag in Ag₃PO₄ by 1.4 Å, and another search could end elsewhere."]}, "run_times": ["structure search with the learned potential PET-MAD and D3 (188 atoms): 666 s on 16 vCPUs (Intel Xeon).", "r²SCAN+rVV10 potentials and edges of a bulk crystal in our DFT code (16 atoms): 12 s on 16 vCPUs (Intel Xeon).", "HSE06 band edges of a bulk crystal in our DFT code (16 atoms): 15 s on 16 vCPUs (AMD EPYC).", "r²SCAN+rVV10 relaxation of a slab in our DFT code, 5 runs (60 to 188 atoms): 32 to 574 s each on 16 vCPUs (AMD EPYC, Intel Xeon).", "r²SCAN+rVV10 single point of a slab in our DFT code, 2 runs (188 atoms): 760 to 983 s each on 60 vCPUs (Intel Xeon).", "r²SCAN+rVV10 single point of a slab in our DFT code, 3 runs (60 to 128 atoms): 34 to 287 s each on 16 vCPUs (Intel Xeon)."]}